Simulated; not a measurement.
{"subject": "Diffusion of W along the (11-23)[1-100] symmetric tilt boundary of Ru (hcp)", "series": ["Solutes and the host's own atoms diffusing along the (11-23)[1-100] symmetric tilt boundary of Ru (hcp), in which the moving element changes", "Diffusion of W along grain boundaries of Ru (hcp), in which the boundary changes", "Diffusion of W along the (11-23)[1-100] symmetric tilt boundary of metals, in which the host changes"], "method": "Plane-wave PAW r²SCAN, at a cutoff of 450 eV, with no spin–orbit coupling, zero-point energy, tunnelling or entropy. The periodic cell has 156 sites and one defect, 9.2 Å from its images. Its size is fixed, as are the atoms at its second boundary, 13.0 Å away. The perfect crystal's cell has 96 sites, and meshes that are about as dense. A learned potential proposed the defect's forms and the hops between them, some of several atoms at once, within about 4.5 Å of the boundary. An optimiser of ours then relaxed on r²SCAN's forces the forms that might be lowest, and the forms and saddles of the lowest routes, aiming at 0.03 eV/Å, on 4 k-points and with a Gaussian smearing of 0.25 eV. Those runs had no spin. It passed by those of the host's hops that the potential, corrected by the case's DFT results, put about 0.3 eV or more under their route's top. Hops in which atoms pass from site to site in a ring round the cell were left out. Each relaxed hop was traced from end to end, in steps that move no atom by more than about 1 Å, so a short one may have no points but its ends and its top. No frequencies were calculated. Each energy is a single point on 25 k-points, with a search for lower electronic states, extrapolated from a smearing of 0.15 eV. There the program solves a few k-points and interpolates to the rest, and the search's trials take a coarser mesh. The other methods are such single points on r²SCAN's deciding structures, on 25 k-points, scaled to their own volume of Ru: PBEsol (360 eV, lengths × 0.9954) and RPBE (360 eV, lengths × 1.0116). Lengths, charges and moments are r²SCAN's. A route is a chain of hops that carries W on without end, at least partly along the named direction, and its migration barrier is its highest point over that defect's lowest form. A guest and its vacancy or extra atom travel together, within about half the cell's width, so routes on which they part are left out. Each activation energy counts from the lowest state in its own cell, so where the boundary binds the mover it can have a higher one than the crystal and still carry more. An activation energy adds the cost of forming that defect from the lowest state of W in the same cell, with the host's atoms taken from or given to the perfect crystal.", "known_errors": "In random cases without a gap, a second search, twice as hard and on another potential, changed the easiest direction's value by 0.03 eV on average (2% of the mean value), and by over 0.1 eV in 4 of 32, and the other direction's by 0.02 eV on average (1% of the mean value), and by over 0.1 eV in 3 of 32. In tests, mostly of metals' grain boundaries, a new search in a cell of about twice the area changed the easiest direction's value by 0.15 eV on average (8% of the mean value), and by over 0.1 eV in 7 of 12, and the other direction's by 0.13 eV on average (6% of the mean value), and by over 0.1 eV in 3 of 11. One ordered boundary or interface at 0 K isn't a real one, which is more disordered and has many routes.", "lab_check": "This sort missed its lab check, of activation energies in metals. Differences between guests in one metal were off by 0.41 eV, or 148% of their measured size. Differences between metals' self-diffusion were off by 0.50 eV, or 54% of their measured size. Most guests' measurements are of the triple product, which includes segregation, and were compared with the route's top over the guest in the perfect crystal. The median of three of our higher-energy boundaries stood for a polycrystal. Each was taken in its easiest direction, though a real polycrystal needs the harder ones too.", "clean_boundary": {"method": "r²SCAN", "crystal": "hcp", "disorientation_deg": 87.18, "energy_J_m2": 1.886, "excess_volume_A": 0.29, "work_of_separation_J_m2": 5.13, "roomiest_hole_radius_A": 2.09, "roomiest_hole_radius_in_the_bulk_A": 1.89, "repeat_in_coincidence_cells": 1, "found_by": "A search of 1,621 trials on interatomic potentials, ranked by the learned PET-MAD, varied the grains' slide, the boundary's number of atoms and its repeat, at the crystal's composition. r²SCAN relaxed the lowest candidates, and this is the lowest of those that ended soundly, or the simplest that ties with it."}, "doubts": ["Some of these results are doubtful; see the notes after them."], "in_the_perfect_crystal": [{"defect": "W on a site", "searched": {"PET-MAD": {"starts": 5, "forms": 1}, "r²SCAN": {"forms": 1}}, "forms": [{"form": "A", "W": {"neighbours_A": {"Ru": [2.65, 2.65, 2.65, 2.65, 2.65, 2.65, 2.72, 2.72, 2.72, 2.72, 2.72, 2.72]}, "next_atom_beyond_those_A": 3.78, "Voronoi_volume_A3": 13.7, "from_the_nearest_Ru_site_A": 0.0, "Bader_charge_e": 0.91}, "over_the_lowest_form_eV": {"r²SCAN": 0.0}}], "lowest_form_over_the_lowest_state_of_W_here_eV": {"r²SCAN": 0.0, "PBEsol": 0.0, "RPBE": 0.0}}, {"defect": "W in place of Ru, with one Ru vacancy", "searched": {"PET-MAD": {"starts": 40, "forms": 15, "paths": 51}, "r²SCAN": {"forms": 11, "paths": 4, "further_tops_looked_at": 9}}, "forms": [{"form": "A", "W": {"neighbours_A": {"Ru": [2.65, 2.65, 2.65, 2.65, 2.65, 2.65, 2.72, 2.72, 2.72, 2.72, 2.73, 2.74]}, "next_atom_beyond_those_A": 3.77, "Voronoi_volume_A3": 13.7, "from_the_nearest_Ru_site_A": 0.0, "Bader_charge_e": 0.93}, "emptiest_Ru_site_before_it_was_emptied": {"neighbours_A": {"Ru": [2.64, 2.64, 2.64, 2.64, 2.64, 2.64, 2.7, 2.7, 2.7, 2.7, 2.7, 2.7]}, "next_atom_beyond_those_A": 3.78, "Voronoi_volume_A3": 13.5}, "nearest_atom_to_that_site_now_A": 2.61, "W_to_that_A": 5.41, "over_the_lowest_form_eV": {"r²SCAN": 0.0}}, {"form": "B", "W": {"neighbours_A": {"Ru": [2.63, 2.63, 2.64, 2.64, 2.68, 2.68, 2.68, 2.72, 2.72, 2.77, 2.77]}, "next_atom_beyond_those_A": 3.72, "Voronoi_volume_A3": 14.9, "from_the_nearest_Ru_site_A": 0.08, "Bader_charge_e": 0.89}, "emptiest_Ru_site_before_it_was_emptied": {"neighbours_A": {"Ru": [2.64, 2.64, 2.64, 2.64, 2.64, 2.64, 2.7, 2.7, 2.7, 2.7, 2.7, 2.7]}, "next_atom_beyond_those_A": 3.78, "Voronoi_volume_A3": 13.5}, "nearest_atom_to_that_site_now_A": 2.57, "W_to_that_A": 2.57, "over_the_lowest_form_eV": {"r²SCAN": 0.04}}, {"form": "C", "W": {"neighbours_A": {"Ru": [2.65, 2.65, 2.65, 2.65, 2.65, 2.66, 2.71, 2.72, 2.72, 2.72, 2.72, 2.76]}, "next_atom_beyond_those_A": 3.77, "Voronoi_volume_A3": 13.7, "from_the_nearest_Ru_site_A": 0.0, "Bader_charge_e": 0.91}, "emptiest_Ru_site_before_it_was_emptied": {"neighbours_A": {"Ru": [2.64, 2.64, 2.64, 2.64, 2.64, 2.64, 2.7, 2.7, 2.7, 2.7, 2.7, 2.7]}, "next_atom_beyond_those_A": 3.78, "Voronoi_volume_A3": 13.5}, "nearest_atom_to_that_site_now_A": 2.6, "W_to_that_A": 4.65, "over_the_lowest_form_eV": {"r²SCAN": 0.07}}, {"form": "D", "W": {"neighbours_A": {"Ru": [2.65, 2.65, 2.65, 2.65, 2.66, 2.66, 2.72, 2.72, 2.72, 2.72, 2.73, 2.73]}, "next_atom_beyond_those_A": 3.78, "Voronoi_volume_A3": 13.7, "from_the_nearest_Ru_site_A": 0.0, "Bader_charge_e": 0.91}, "emptiest_Ru_site_before_it_was_emptied": {"neighbours_A": {"Ru": [2.64, 2.64, 2.64, 2.64, 2.64, 2.64, 2.7, 2.7, 2.7, 2.7, 2.7, 2.7]}, "next_atom_beyond_those_A": 3.78, "Voronoi_volume_A3": 13.5}, "nearest_atom_to_that_site_now_A": 2.61, "W_to_that_A": 6.02, "over_the_lowest_form_eV": {"r²SCAN": 0.08}}], "lowest_form_over_the_lowest_state_of_W_here_eV": {"r²SCAN": 2.81, "PBEsol": 3.04, "RPBE": 2.64}, "main_hops": [{"hop": 1, "between_forms": ["B", "B"], "atoms_that_move_A": [["W", 2.49]], "W_at_the_top": {"neighbours_A": {"Ru": [2.45, 2.45, 2.45, 2.46]}, "next_atom_beyond_those_A": 2.98, "Voronoi_volume_A3": 17.3, "Bader_charge_e": 0.87}, "top_over_its_two_ends_eV": {"r²SCAN": [1.81, 1.81]}, "top_over_the_lowest_form_eV": {"r²SCAN": 1.85}}, {"hop": 2, "between_forms": ["C", "B"], "atoms_that_move_A": [["Ru", 2.67]], "Ru_at_the_top": {"neighbours_A": {"Ru": [2.4, 2.44, 2.44, 2.54, 2.79, 2.8, 2.83, 2.84]}, "next_atom_beyond_those_A": 3.45, "Voronoi_volume_A3": 16.7, "Bader_charge_e": 0.08}, "top_over_its_two_ends_eV": {"r²SCAN": [2.29, 2.33]}, "top_over_the_lowest_form_eV": {"r²SCAN": 2.37}}, {"hop": 3, "between_forms": ["D", "A"], "atoms_that_move_A": [["Ru", 2.57]], "Ru_at_the_top": {"neighbours_A": {"Ru": [2.45, 2.45, 2.45, 2.45]}, "next_atom_beyond_those_A": 2.94, "Voronoi_volume_A3": 17.2, "Bader_charge_e": 0.08}, "top_over_its_two_ends_eV": {"r²SCAN": [2.3, 2.38]}, "top_over_the_lowest_form_eV": {"r²SCAN": 2.38}}, {"hop": 4, "between_forms": ["D", "C"], "atoms_that_move_A": [["Ru", 2.69]], "Ru_at_the_top": {"neighbours_A": {"Ru": [2.39, 2.44, 2.44, 2.55, 2.8, 2.81, 2.81, 2.82]}, "next_atom_beyond_those_A": 3.47, "Voronoi_volume_A3": 16.7, "Bader_charge_e": 0.09}, "top_over_its_two_ends_eV": {"r²SCAN": [2.38, 2.38]}, "top_over_the_lowest_form_eV": {"r²SCAN": 2.46}}], "lowest_route_in_any_direction": {"hops_in_a_repeat": 14, "repeat_A": 4.26, "highest_hop": 4, "migration_barrier_eV": {"r²SCAN": 2.46, "PBEsol": 2.52, "RPBE": 2.26}}}, {"defect": "W as an interstitial, or on a site beside an interstitial Ru atom", "not_calculated": "The learned potential put this defect's forms, and any routes that it found, over 1 eV above another's."}], "at_the_boundary": [{"defect": "W on a site", "searched": {"PET-MAD": {"starts": 25, "forms": 9}, "r²SCAN": {"forms": 6}}, "forms": [{"form": "A", "W": {"height_A": 0.0, "neighbours_A": {"Ru": [2.65, 2.65, 2.7, 2.7, 2.76, 2.76, 2.81, 2.81, 2.85, 2.85, 2.92, 2.92]}, "next_atom_beyond_those_A": 3.61, "Voronoi_volume_A3": 15.5, "from_the_nearest_Ru_site_A": 0.07, "Bader_charge_e": 0.87}, "over_the_lowest_form_eV": {"r²SCAN": 0.0}}, {"form": "B", "W": {"height_A": 0.6, "neighbours_A": {"Ru": [2.52, 2.53, 2.54, 2.63, 2.7, 2.72, 2.73, 2.74, 2.81, 2.94, 3.23, 3.24]}, "next_atom_beyond_those_A": 3.64, "Voronoi_volume_A3": 14.8, "from_the_nearest_Ru_site_A": 0.02, "Bader_charge_e": 0.88}, "over_the_lowest_form_eV": {"r²SCAN": 0.07}}], "lowest_form_over_the_lowest_state_of_W_here_eV": {"r²SCAN": 0.0, "PBEsol": 0.0, "RPBE": 0.0}}, {"defect": "W in place of Ru, with one Ru vacancy", "searched": {"PET-MAD": {"starts": 292, "forms": 273, "paths": 599}, "r²SCAN": {"forms": 39, "paths": 28, "further_tops_looked_at": 33}}, "forms": [{"form": "A", "W": {"height_A": 0.6, "neighbours_A": {"Ru": [2.51, 2.52, 2.53, 2.62, 2.72, 2.72, 2.72, 2.73, 2.89, 2.98, 3.21, 3.22]}, "next_atom_beyond_those_A": 3.6, "Voronoi_volume_A3": 14.9, "from_the_nearest_Ru_site_A": 0.03, "Bader_charge_e": 0.89}, "emptiest_Ru_site_before_it_was_emptied": {"height_A": 0.58, "neighbours_A": {"Ru": [2.49, 2.52, 2.54, 2.63, 2.68, 2.68, 2.74, 2.74, 2.78, 2.94, 3.2, 3.23]}, "next_atom_beyond_those_A": 3.66, "Voronoi_volume_A3": 14.6}, "nearest_atom_to_that_site_now_A": 2.34, "W_to_that_A": 5.98, "over_the_lowest_form_eV": {"r²SCAN": 0.0}}, {"form": "B", "W": {"height_A": 1.6, "neighbours_A": {"Ru": [2.5, 2.64, 2.66, 2.67, 2.68, 2.68, 2.69, 2.7, 2.71, 2.72, 2.98]}, "next_atom_beyond_those_A": 3.72, "Voronoi_volume_A3": 14.4, "from_the_nearest_Ru_site_A": 0.12, "Bader_charge_e": 0.91}, "emptiest_Ru_site_before_it_was_emptied": {"height_A": 0.58, "neighbours_A": {"Ru": [2.49, 2.52, 2.54, 2.63, 2.68, 2.68, 2.74, 2.74, 2.78, 2.94, 3.2, 3.23]}, "next_atom_beyond_those_A": 3.66, "Voronoi_volume_A3": 14.6}, "nearest_atom_to_that_site_now_A": 2.34, "W_to_that_A": 4.96, "over_the_lowest_form_eV": {"r²SCAN": 0.02}}, {"form": "C", "W": {"height_A": 1.46, "neighbours_A": {"Ru": [2.54, 2.57, 2.66, 2.7, 2.71, 2.74, 2.76, 2.77, 2.78, 2.8]}, "next_atom_beyond_those_A": 3.56, "Voronoi_volume_A3": 16.3, "from_the_nearest_Ru_site_A": 0.23, "Bader_charge_e": 0.9}, "emptiest_Ru_site_before_it_was_emptied": {"height_A": 0.58, "neighbours_A": {"Ru": [2.49, 2.52, 2.54, 2.63, 2.68, 2.68, 2.74, 2.74, 2.78, 2.94, 3.2, 3.23]}, "next_atom_beyond_those_A": 3.66, "Voronoi_volume_A3": 14.6}, "nearest_atom_to_that_site_now_A": 2.27, "W_to_that_A": 2.27, "over_the_lowest_form_eV": {"r²SCAN": 0.04}}, {"form": "D", "W": {"height_A": 0.85, "neighbours_A": {"Ru": [2.57, 2.61, 2.69, 2.71, 2.72, 2.77, 2.83, 2.87, 2.87, 2.9]}, "next_atom_beyond_those_A": 3.49, "Voronoi_volume_A3": 17.1, "from_the_nearest_Ru_site_A": 0.37, "Bader_charge_e": 0.87}, "emptiest_Ru_site_before_it_was_emptied": {"height_A": 1.21, "neighbours_A": {"Ru": [2.43, 2.57, 2.57, 2.61, 2.62, 2.67, 2.68, 2.68, 2.73, 2.92, 3.23]}, "next_atom_beyond_those_A": 3.66, "Voronoi_volume_A3": 14.2}, "nearest_atom_to_that_site_now_A": 2.08, "W_to_that_A": 2.08, "over_the_lowest_form_eV": {"r²SCAN": 0.06}}, {"form": "E", "W": {"height_A": 0.53, "neighbours_A": {"Ru": [2.5, 2.54, 2.56, 2.69, 2.74, 2.84, 2.85, 2.96, 2.98, 3.0, 3.01, 3.24]}, "next_atom_beyond_those_A": 3.65, "Voronoi_volume_A3": 16.1, "from_the_nearest_Ru_site_A": 0.31, "Bader_charge_e": 0.84}, "emptiest_Ru_site_before_it_was_emptied": {"height_A": 1.21, "neighbours_A": {"Ru": [2.43, 2.57, 2.57, 2.61, 2.62, 2.67, 2.68, 2.68, 2.73, 2.92, 3.23]}, "next_atom_beyond_those_A": 3.66, "Voronoi_volume_A3": 14.2}, "nearest_atom_to_that_site_now_A": 2.2, "W_to_that_A": 2.4, "over_the_lowest_form_eV": {"r²SCAN": 0.09}}, {"form": "F", "W": {"height_A": 1.17, "neighbours_A": {"Ru": [2.43, 2.56, 2.61, 2.61, 2.66, 2.69, 2.69, 2.7, 2.77, 2.83]}, "next_atom_beyond_those_A": 3.29, "Voronoi_volume_A3": 14.4, "from_the_nearest_Ru_site_A": 0.08, "Bader_charge_e": 0.88}, "emptiest_Ru_site_before_it_was_emptied": {"height_A": 0.58, "neighbours_A": {"Ru": [2.49, 2.52, 2.54, 2.63, 2.68, 2.68, 2.74, 2.74, 2.78, 2.94, 3.2, 3.23]}, "next_atom_beyond_those_A": 3.66, "Voronoi_volume_A3": 14.6}, "nearest_atom_to_that_site_now_A": 2.34, "W_to_that_A": 4.02, "over_the_lowest_form_eV": {"r²SCAN": 0.13}}, {"form": "G", "W": {"height_A": 1.2, "neighbours_A": {"Ru": [2.44, 2.57, 2.58, 2.6, 2.61, 2.66, 2.69, 2.71, 2.96, 3.08]}, "next_atom_beyond_those_A": 3.65, "Voronoi_volume_A3": 15.4, "from_the_nearest_Ru_site_A": 0.02, "Bader_charge_e": 0.87}, "emptiest_Ru_site_before_it_was_emptied": {"height_A": 0.58, "neighbours_A": {"Ru": [2.49, 2.52, 2.54, 2.63, 2.68, 2.68, 2.74, 2.74, 2.78, 2.94, 3.2, 3.23]}, "next_atom_beyond_those_A": 3.66, "Voronoi_volume_A3": 14.6}, "nearest_atom_to_that_site_now_A": 2.34, "W_to_that_A": 2.66, "over_the_lowest_form_eV": {"r²SCAN": 0.18}}, {"form": "H", "W": {"height_A": 1.19, "neighbours_A": {"Ru": [2.43, 2.56, 2.6, 2.62, 2.65, 2.69, 2.7, 2.7, 2.74, 2.85]}, "next_atom_beyond_those_A": 3.66, "Voronoi_volume_A3": 14.6, "from_the_nearest_Ru_site_A": 0.09, "Bader_charge_e": 0.86}, "emptiest_Ru_site_before_it_was_emptied": {"height_A": 0.58, "neighbours_A": {"Ru": [2.49, 2.52, 2.54, 2.63, 2.68, 2.68, 2.74, 2.74, 2.78, 2.94, 3.2, 3.23]}, "next_atom_beyond_those_A": 3.66, "Voronoi_volume_A3": 14.6}, "nearest_atom_to_that_site_now_A": 2.35, "W_to_that_A": 3.26, "over_the_lowest_form_eV": {"r²SCAN": 0.2}}, {"form": "I", "W": {"height_A": 1.67, "neighbours_A": {"Ru": [2.53, 2.56, 2.59, 2.62, 2.62, 2.63, 2.66, 2.67, 2.75, 2.97]}, "next_atom_beyond_those_A": 3.67, "Voronoi_volume_A3": 15.0, "from_the_nearest_Ru_site_A": 0.06, "Bader_charge_e": 0.88}, "emptiest_Ru_site_before_it_was_emptied": {"height_A": 1.21, "neighbours_A": {"Ru": [2.43, 2.57, 2.57, 2.61, 2.62, 2.67, 2.68, 2.68, 2.73, 2.92, 3.23]}, "next_atom_beyond_those_A": 3.66, "Voronoi_volume_A3": 14.2}, "nearest_atom_to_that_site_now_A": 2.21, "W_to_that_A": 2.63, "over_the_lowest_form_eV": {"r²SCAN": 0.24}}, {"form": "J", "W": {"height_A": 1.2, "neighbours_A": {"Ru": [2.45, 2.56, 2.57, 2.6, 2.64, 2.71, 2.73, 2.74, 2.94]}, "next_atom_beyond_those_A": 3.3, "Voronoi_volume_A3": 15.6, "from_the_nearest_Ru_site_A": 0.13, "Bader_charge_e": 0.86}, "emptiest_Ru_site_before_it_was_emptied": {"height_A": 1.69, "neighbours_A": {"Ru": [2.49, 2.6, 2.63, 2.63, 2.63, 2.64, 2.66, 2.67, 2.67, 2.68, 2.94]}, "next_atom_beyond_those_A": 3.7, "Voronoi_volume_A3": 13.8}, "nearest_atom_to_that_site_now_A": 2.24, "W_to_that_A": 2.54, "over_the_lowest_form_eV": {"r²SCAN": 0.42}}], "lowest_form_over_the_lowest_state_of_W_here_eV": {"r²SCAN": 1.63, "PBEsol": 1.85, "RPBE": 1.54}, "main_hops": [{"hop": 1, "between_forms": ["I", "J"], "atoms_that_move_A": [["W", 2.5]], "W_at_the_top": {"height_A": 1.27, "neighbours_A": {"Ru": [2.42, 2.47, 2.54, 2.59, 2.6]}, "next_atom_beyond_those_A": 2.87, "Voronoi_volume_A3": 16.5, "Bader_charge_e": 0.92}, "top_over_its_two_ends_eV": {"r²SCAN": [0.75, 0.57]}, "top_over_the_lowest_form_eV": {"r²SCAN": 0.99}}, {"hop": 2, "between_forms": ["C", "one that isn't listed"], "atoms_that_move_A": [["Ru", 2.82]], "Ru_at_the_top": {"height_A": 0.0, "neighbours_A": {"Ru": [2.4, 2.43, 2.46, 2.75], "W": [2.42]}, "next_atom_beyond_those_A": 3.09, "Voronoi_volume_A3": 17.0, "Bader_charge_e": -0.14}, "top_over_the_lowest_form_eV": {"r²SCAN": 1.13}}, {"hop": 3, "between_forms": ["E", "G"], "atoms_that_move_A": [["W", 2.38]], "W_at_the_top": {"height_A": 0.81, "neighbours_A": {"Ru": [2.43, 2.44, 2.5, 2.51, 2.74, 2.79]}, "next_atom_beyond_those_A": 3.18, "Voronoi_volume_A3": 17.2, "Bader_charge_e": 0.85}, "top_over_its_two_ends_eV": {"r²SCAN": [1.05, 0.96]}, "top_over_the_lowest_form_eV": {"r²SCAN": 1.15}}, {"hop": 4, "between_forms": ["A", "one that isn't listed"], "atoms_that_move_A": [["Ru", 2.02]], "Ru_at_the_top": {"height_A": 0.95, "neighbours_A": {"Ru": [2.48, 2.53, 2.6, 2.62, 2.75, 2.82, 2.97]}, "next_atom_beyond_those_A": 3.21, "Voronoi_volume_A3": 17.7, "Bader_charge_e": 0.06, "moment_muB": 0.46}, "top_over_the_lowest_form_eV": {"r²SCAN": 1.18}}, {"hop": 5, "between_forms": ["one that isn't listed", "one that isn't listed"], "atoms_that_move_A": [["Ru", 2.13]], "Ru_at_the_top": {"height_A": 0.41, "neighbours_A": {"Ru": [2.46, 2.49, 2.56, 2.69, 2.86, 2.97]}, "next_atom_beyond_those_A": 3.19, "Voronoi_volume_A3": 18.3, "Bader_charge_e": 0.13, "moment_muB": 1.0}, "top_over_the_lowest_form_eV": {"r²SCAN": 1.21}}, {"hop": 6, "between_forms": ["F", "J"], "atoms_that_move_A": [["Ru", 2.09]], "Ru_at_the_top": {"height_A": 0.43, "neighbours_A": {"Ru": [2.44, 2.53, 2.59, 2.68, 2.9], "W": [2.77]}, "next_atom_beyond_those_A": 3.21, "Voronoi_volume_A3": 18.2, "Bader_charge_e": 0.04, "moment_muB": 0.81}, "top_over_its_two_ends_eV": {"r²SCAN": [1.11, 0.82]}, "top_over_the_lowest_form_eV": {"r²SCAN": 1.24}}, {"hop": 7, "between_forms": ["one that isn't listed", "one that isn't listed"], "atoms_that_move_A": [["Ru", 2.03]], "Ru_at_the_top": {"height_A": 0.96, "neighbours_A": {"Ru": [2.48, 2.53, 2.59, 2.62, 2.73, 2.83, 2.98]}, "next_atom_beyond_those_A": 3.24, "Voronoi_volume_A3": 17.6, "Bader_charge_e": 0.05}, "top_over_the_lowest_form_eV": {"r²SCAN": 1.26}}, {"hop": 8, "between_forms": ["D", "H"], "atoms_that_move_A": [["Ru", 2.46]], "Ru_at_the_top": {"height_A": 0.86, "neighbours_A": {"W": [2.41], "Ru": [2.42, 2.5, 2.57, 2.73, 2.79]}, "next_atom_beyond_those_A": 3.06, "Voronoi_volume_A3": 17.1, "Bader_charge_e": -0.11}, "top_over_its_two_ends_eV": {"r²SCAN": [1.22, 1.08]}, "top_over_the_lowest_form_eV": {"r²SCAN": 1.28}}], "lowest_route_along_[1-100]": {"hops_in_a_repeat": 36, "repeat_A": {"[1-100]": 4.68, "[11-2-2]": 0.0}, "highest_hop": 7, "migration_barrier_eV": {"r²SCAN": 1.26, "PBEsol": 1.26, "RPBE": 1.15}}, "lowest_route_along_[11-2-2]": {"hops_in_a_repeat": 22, "repeat_A": {"[1-100]": 2.34, "[11-2-2]": 5.88}, "highest_hop": 8, "migration_barrier_eV": {"r²SCAN": 1.28, "PBEsol": 1.31, "RPBE": 1.18}}}, {"defect": "W as an interstitial, or on a site beside an interstitial Ru atom", "searched": {"PET-MAD": {"starts": 170, "forms": 59, "paths": 1410}, "r²SCAN": {"forms": 31, "paths": 18, "further_tops_looked_at": 18}}, "forms": [{"form": "A", "W": {"height_A": 0.62, "neighbours_A": {"Ru": [2.53, 2.54, 2.57, 2.67, 2.68, 2.72, 2.76, 2.76, 2.83, 2.92, 2.95]}, "next_atom_beyond_those_A": 3.29, "Voronoi_volume_A3": 14.7, "from_the_nearest_Ru_site_A": 0.07, "Bader_charge_e": 0.89}, "Ru_atom_farthest_off_a_site": {"height_A": 0.14, "neighbours_A": {"Ru": [2.34, 2.37, 2.51, 2.52, 2.52, 2.7, 2.75], "W": [2.67]}, "next_atom_beyond_those_A": 2.99, "Voronoi_volume_A3": 13.8, "from_the_nearest_Ru_site_A": 1.29}, "W_to_that_A": 2.67, "host_atoms_well_off_their_sites": 3, "over_the_lowest_form_eV": {"r²SCAN": 0.0}}, {"form": "B", "W": {"height_A": 0.02, "neighbours_A": {"Ru": [2.68, 2.7, 2.71, 2.79, 2.8, 2.8, 2.82, 2.82, 2.83, 2.84, 2.84, 2.85, 2.91]}, "next_atom_beyond_those_A": 3.74, "Voronoi_volume_A3": 15.3, "from_the_nearest_Ru_site_A": 0.09, "Bader_charge_e": 0.85}, "Ru_atom_farthest_off_a_site": {"height_A": 0.12, "neighbours_A": {"Ru": [2.3, 2.36, 2.5, 2.53, 2.55, 2.64, 2.65, 2.72]}, "next_atom_beyond_those_A": 2.96, "Voronoi_volume_A3": 13.5, "from_the_nearest_Ru_site_A": 1.36}, "W_to_that_A": 4.63, "host_atoms_well_off_their_sites": 3, "over_the_lowest_form_eV": {"r²SCAN": 0.03}}, {"form": "C", "W": {"height_A": 1.56, "neighbours_A": {"Ru": [2.61, 2.65, 2.69, 2.71, 2.73, 2.73, 2.75, 2.76, 2.78, 2.83, 2.85, 2.91]}, "next_atom_beyond_those_A": 3.71, "Voronoi_volume_A3": 15.0, "from_the_nearest_Ru_site_A": 0.18, "Bader_charge_e": 0.9}, "Ru_atom_farthest_off_a_site": {"height_A": 0.12, "neighbours_A": {"Ru": [2.32, 2.36, 2.5, 2.55, 2.56, 2.63, 2.66, 2.71, 2.91]}, "next_atom_beyond_those_A": 3.16, "Voronoi_volume_A3": 13.6, "from_the_nearest_Ru_site_A": 1.33}, "W_to_that_A": 4.65, "host_atoms_well_off_their_sites": 3, "over_the_lowest_form_eV": {"r²SCAN": 0.05}}, {"form": "D", "W": {"height_A": 0.15, "neighbours_A": {"Ru": [2.46, 2.56, 2.57, 2.58, 2.59, 2.6, 2.67, 2.75, 2.8, 2.8]}, "next_atom_beyond_those_A": 3.21, "Voronoi_volume_A3": 14.1, "from_the_nearest_Ru_site_A": 0.87, "Bader_charge_e": 0.86}, "Ru_atom_farthest_off_a_site": {"height_A": 0.11, "neighbours_A": {"Ru": [2.33, 2.35, 2.49, 2.56, 2.58, 2.64, 2.64, 2.71, 2.92]}, "next_atom_beyond_those_A": 3.21, "Voronoi_volume_A3": 13.6, "from_the_nearest_Ru_site_A": 1.39}, "W_to_that_A": 4.83, "host_atoms_well_off_their_sites": 2, "over_the_lowest_form_eV": {"r²SCAN": 0.36}}, {"form": "E", "W": {"height_A": 0.09, "neighbours_A": {"Ru": [2.37, 2.39, 2.48, 2.59, 2.62, 2.63, 2.66, 2.71, 2.94]}, "next_atom_beyond_those_A": 3.23, "Voronoi_volume_A3": 13.9, "from_the_nearest_Ru_site_A": 1.42, "Bader_charge_e": 0.84}, "host_atoms_well_off_their_sites": 2, "over_the_lowest_form_eV": {"r²SCAN": 0.52}}, {"form": "F", "W": {"height_A": 0.0, "neighbours_A": {"Ru": [2.4, 2.4, 2.42, 2.49, 2.49, 2.73, 2.73, 2.78, 2.78]}, "next_atom_beyond_those_A": 3.2, "Voronoi_volume_A3": 13.4, "from_the_nearest_Ru_site_A": 1.81, "Bader_charge_e": 0.81}, "over_the_lowest_form_eV": {"r²SCAN": 0.6}}, {"form": "G", "W": {"height_A": 0.02, "neighbours_A": {"Ru": [2.67, 2.7, 2.73, 2.74, 2.74, 2.8, 2.83, 2.85, 2.87, 2.89, 2.9, 2.91, 3.03]}, "next_atom_beyond_those_A": 3.72, "Voronoi_volume_A3": 15.7, "from_the_nearest_Ru_site_A": 0.09, "Bader_charge_e": 0.84}, "Ru_atom_farthest_off_a_site": {"height_A": 0.33, "neighbours_A": {"Ru": [2.33, 2.41, 2.43, 2.47, 2.51, 2.52, 2.53, 2.54], "W": [2.74]}, "next_atom_beyond_those_A": 3.4, "Voronoi_volume_A3": 12.4, "from_the_nearest_Ru_site_A": 1.97}, "W_to_that_A": 2.74, "host_atoms_well_off_their_sites": 2, "over_the_lowest_form_eV": {"r²SCAN": 0.74}}], "lowest_form_over_the_lowest_state_of_W_here_eV": {"r²SCAN": 1.75, "PBEsol": 1.88, "RPBE": 1.63}, "main_hops": [{"hop": 1, "between_forms": ["D", "F"], "atoms_that_move_A": [["Ru", 1.57], ["W", 1.28], ["Ru", 1.26]], "W_at_the_top": {"height_A": 0.02, "neighbours_A": {"Ru": [2.41, 2.42, 2.46, 2.48, 2.52, 2.57, 2.67, 2.9]}, "next_atom_beyond_those_A": 3.12, "Voronoi_volume_A3": 13.6, "Bader_charge_e": 0.82}, "top_over_its_two_ends_eV": {"r²SCAN": [0.66, 0.41]}, "top_over_the_lowest_form_eV": {"r²SCAN": 1.01}}, {"hop": 2, "between_forms": ["E", "D"], "atoms_that_move_A": [["Ru", 1.63], ["W", 1.52], ["Ru", 1.29], ["Ru", 1.15], ["Ru", 1.07]], "W_at_the_top": {"height_A": 0.11, "neighbours_A": {"Ru": [2.37, 2.42, 2.48, 2.52, 2.53, 2.54, 2.54]}, "next_atom_beyond_those_A": 2.97, "Voronoi_volume_A3": 13.6, "Bader_charge_e": 0.83}, "top_over_its_two_ends_eV": {"r²SCAN": [0.51, 0.67]}, "top_over_the_lowest_form_eV": {"r²SCAN": 1.03}}, {"hop": 3, "between_forms": ["B", "G"], "atoms_that_move_A": [["Ru", 2.05], ["Ru", 1.9], ["Ru", 1.67], ["Ru", 1.2], ["Ru", 1.07]], "Ru_at_the_top": {"height_A": 0.55, "neighbours_A": {"Ru": [2.37, 2.45, 2.53, 2.55, 2.7, 2.84, 2.88], "W": [2.61]}, "next_atom_beyond_those_A": 3.18, "Voronoi_volume_A3": 14.8, "Bader_charge_e": -0.11}, "top_over_its_two_ends_eV": {"r²SCAN": [1.43, 0.72]}, "top_over_the_lowest_form_eV": {"r²SCAN": 1.45}}], "lowest_route_along_[1-100]": {"highest_hop": 1, "migration_barrier_eV": {"r²SCAN": 1.01, "PBEsol": 1.07, "RPBE": 0.93}}, "lowest_route_along_[11-2-2]": {"highest_hop": 3, "migration_barrier_eV": {"r²SCAN": 1.45, "PBEsol": 1.43, "RPBE": 1.32}}}], "result": {"in the perfect crystal": {"carried_in_r²SCAN_by": "W in place of Ru, with one Ru vacancy", "activation_energy_eV": {"r²SCAN": 5.27, "PBEsol": 5.56, "RPBE": 4.9}}, "along [1-100]": {"carried_in_r²SCAN_by": "W as an interstitial, or on a site beside an interstitial Ru atom", "activation_energy_eV": {"r²SCAN": 2.76, "PBEsol": 2.95, "RPBE": 2.56}}, "along [11-2-2]": {"carried_in_r²SCAN_by": "W in place of Ru, with one Ru vacancy", "activation_energy_eV": {"r²SCAN": 2.91, "PBEsol": 3.16, "RPBE": 2.72}}, "segregation_energy_eV_negative_if_bound": {"r²SCAN": -0.3, "PBEsol": -0.37, "RPBE": -0.27}, "easiest_top_over_the_lowest_state_in_the_perfect_crystal_eV": {"r²SCAN": 2.46, "PBEsol": 2.58, "RPBE": 2.29}, "easiest_direction_less_the_perfect_crystal_eV": {"r²SCAN": -2.51, "PBEsol": -2.61, "RPBE": -2.34}, "agreement": "The methods agree on the sign. In r²SCAN, PBEsol and RPBE the activation energy is lower along the boundary. They span 0.27 eV, or 10% of the largest.", "with_the_segregation_energy_counted": {"about": "That difference plus the segregation energy is the change in the activation energy of the flux of W, while it's dilute and in equilibrium with the perfect crystal. A strongly bound one soon fills its sites, and then gains less.", "easiest_direction_less_the_perfect_crystal_eV": {"r²SCAN": -2.81, "PBEsol": -2.98, "RPBE": -2.61}, "agreement": "The methods agree on the sign. In r²SCAN, PBEsol and RPBE that flux has a lower activation energy along the boundary. They span 0.37 eV, or 12% of the largest."}, "log10_rates": {"about": "The common logarithm of (kT/h) exp(−E/kT), per second, with that activation energy as E. The prefactor is assumed, and entropies and correlation are left out, so it may be off by a few powers of ten.", "at_100_C": {"easiest direction": {"r²SCAN": -24.4, "PBEsol": -27.0, "RPBE": -21.7, "spread": 5.3}, "perfect crystal": {"r²SCAN": -58.3, "PBEsol": -62.2, "RPBE": -53.3, "spread": 8.9}}, "at_400_C": {"easiest direction": {"r²SCAN": -7.5, "PBEsol": -8.9, "RPBE": -6.0, "spread": 2.9}, "perfect crystal": {"r²SCAN": -26.3, "PBEsol": -28.5, "RPBE": -23.5, "spread": 5.0}}}}, "structures": {"of": "W as an interstitial, or on a site beside an interstitial Ru atom, at the boundary, relaxed in r²SCAN", "cell_A": [[7.0255, -5.8839, 0.0], [7.0255, 5.8839, 0.0], [0.0, 0.0, 26.038]], "boundary_at_z_A": 13.02, "symbols": "Ru Ru Ru Ru Ru Ru Ru Ru Ru Ru Ru Ru Ru Ru Ru Ru Ru Ru Ru Ru Ru Ru Ru Ru Ru Ru Ru Ru Ru Ru Ru Ru Ru Ru Ru Ru Ru Ru Ru Ru Ru Ru Ru Ru Ru Ru Ru Ru Ru Ru Ru Ru Ru Ru Ru Ru Ru Ru Ru Ru Ru Ru Ru Ru Ru Ru Ru Ru Ru Ru Ru Ru Ru Ru Ru Ru Ru Ru Ru Ru Ru Ru Ru Ru Ru Ru Ru Ru Ru Ru Ru Ru Ru Ru Ru Ru Ru Ru Ru Ru Ru Ru Ru Ru Ru Ru Ru Ru Ru Ru Ru Ru Ru Ru Ru Ru Ru Ru Ru Ru Ru Ru Ru Ru Ru Ru Ru Ru Ru Ru Ru Ru Ru Ru Ru Ru Ru Ru Ru Ru Ru Ru Ru Ru Ru Ru Ru Ru Ru Ru Ru Ru Ru Ru Ru Ru W", "lowest_form_A": [[2.34, 2.72, 0.0], [1.21, 0.24, 0.58], [-0.11, 3.74, 1.21], [3.74, 1.25, 1.69], [0.95, 1.25, 24.35], [0.11, 3.74, 24.83], [3.48, 0.24, 25.46], [7.02, 2.72, 0.0], [5.89, 0.24, 0.58], [4.57, 3.74, 1.21], [8.42, 1.25, 1.69], [5.63, 1.25, 24.35], [4.79, 3.74, 24.83], [8.16, 0.24, 25.46], [11.71, 2.72, 0.0], [10.58, 0.24, 0.58], [9.26, 3.74, 1.21], [13.1, 1.25, 1.69], [10.31, 1.25, 24.35], [9.48, 3.74, 24.83], [12.84, 0.24, 25.46], [2.18, 4.6, 2.01], [1.38, 2.13, 2.54], [-0.17, 5.55, 3.06], [-0.95, 3.1, 3.57], [-0.15, 0.61, 4.05], [1.4, 4.01, 4.5], [2.18, 1.55, 4.99], [-0.93, 4.96, 5.5], [-0.14, 2.48, 5.97], [3.76, -0.0, 6.46], [2.19, 3.43, 6.94], [1.42, 0.94, 7.42], [-0.14, 4.34, 7.94], [3.75, 1.89, 8.35], [2.24, 5.27, 8.93], [1.44, 2.82, 9.37], [2.23, 0.34, 9.83], [-0.89, 3.74, 10.41], [-0.1, 1.26, 10.84], [1.46, 4.63, 11.37], [2.22, 2.17, 11.76], [-0.0, 3.07, 13.02], [1.06, 5.61, 13.67], [2.35, 2.13, 14.26], [-1.41, 4.65, 14.74], [0.09, 1.33, 15.21], [0.91, 3.75, 15.62], [2.41, 0.32, 16.16], [3.24, 2.77, 16.68], [2.47, 5.26, 17.12], [0.91, 1.88, 17.65], [0.14, 4.33, 18.11], [3.25, 0.92, 18.6], [2.48, 3.4, 19.09], [0.92, -0.0, 19.57], [0.13, 2.47, 20.06], [0.92, 4.95, 20.54], [2.5, 1.54, 21.04], [-1.41, 4.0, 21.53], [0.14, 0.6, 21.98], [0.95, 3.1, 22.47], [0.16, 5.55, 22.98], [3.3, 2.12, 23.5], [2.51, 4.59, 24.03], [6.86, 4.59, 2.01], [6.07, 2.13, 2.54], [4.52, 5.56, 3.06], [3.74, 3.1, 3.57], [4.54, 0.6, 4.05], [6.09, 4.01, 4.5], [6.87, 1.54, 5.0], [3.76, 4.96, 5.5], [4.55, 2.48, 5.97], [8.44, 0.0, 6.48], [6.89, 3.4, 6.94], [6.11, 0.93, 7.44], [4.55, 4.34, 7.95], [8.46, 1.86, 8.42], [6.9, 5.29, 8.84], [6.14, 2.8, 9.36], [6.93, 0.31, 9.92], [3.79, 3.75, 10.48], [4.59, 1.23, 10.62], [6.18, 4.69, 11.21], [6.96, 2.17, 11.81], [3.61, 5.82, 12.58], [5.33, 3.99, 13.47], [6.1, 6.37, 13.12], [7.08, 2.12, 14.29], [3.23, 4.59, 14.73], [4.79, 1.2, 15.28], [5.62, 3.69, 15.83], [7.14, 0.33, 16.17], [7.96, 2.78, 16.66], [7.16, 5.28, 17.13], [5.59, 1.85, 17.67], [4.8, 4.33, 18.15], [7.95, 0.92, 18.59], [7.16, 3.4, 19.09], [5.61, -0.02, 19.58], [4.82, 2.47, 20.07], [5.61, 4.95, 20.55], [7.18, 1.54, 21.04], [3.28, 4.01, 21.53], [4.83, 0.6, 21.99], [5.63, 3.09, 22.47], [4.85, 5.55, 22.98], [7.98, 2.12, 23.5], [7.19, 4.59, 24.03], [11.54, 4.59, 2.01], [10.75, 2.13, 2.54], [9.2, 5.55, 3.06], [8.42, 3.1, 3.57], [9.22, 0.6, 4.06], [10.77, 4.01, 4.5], [11.55, 1.55, 5.0], [8.44, 4.96, 5.49], [9.23, 2.48, 5.98], [13.11, -0.0, 6.47], [11.57, 3.39, 6.94], [10.79, 0.92, 7.46], [9.23, 4.34, 7.93], [13.13, 1.86, 8.41], [11.58, 5.24, 8.87], [10.79, 2.78, 9.39], [11.56, 0.34, 9.92], [8.44, 3.74, 10.38], [9.23, 1.3, 10.92], [10.78, 4.66, 11.3], [11.64, 2.22, 11.78], [8.41, 5.57, 12.22], [9.37, 3.08, 13.02], [10.34, 5.51, 13.78], [11.7, 2.24, 14.28], [7.83, 4.64, 14.62], [9.48, 1.27, 15.12], [10.2, 3.75, 15.65], [11.85, 0.32, 16.09], [12.61, 2.79, 16.68], [11.82, 5.25, 17.16], [10.3, 1.84, 17.61], [9.5, 4.33, 18.11], [12.62, 0.91, 18.57], [11.84, 3.38, 19.09], [10.29, 0.01, 19.58], [9.5, 2.47, 20.05], [10.29, 4.95, 20.54], [11.87, 1.53, 21.04], [7.96, 4.01, 21.53], [9.51, 0.6, 21.99], [10.32, 3.1, 22.46], [9.53, 5.55, 22.98], [12.67, 2.12, 23.5], [11.87, 4.59, 24.03], [-2.57, 7.79, 12.88], [-1.14, 5.59, 12.4]], "top_of_the_easiest_route_A": [[2.34, 2.72, 0.0], [1.21, 0.24, 0.58], [-0.11, 3.74, 1.21], [3.74, 1.25, 1.69], [0.95, 1.25, 24.35], [0.11, 3.74, 24.83], [3.48, 0.24, 25.46], [7.02, 2.72, 0.0], [5.89, 0.24, 0.58], [4.57, 3.74, 1.21], [8.42, 1.25, 1.69], [5.63, 1.25, 24.35], [4.79, 3.74, 24.83], [8.16, 0.24, 25.46], [11.71, 2.72, 0.0], [10.58, 0.24, 0.58], [9.26, 3.74, 1.21], [13.1, 1.25, 1.69], [10.31, 1.25, 24.35], [9.48, 3.74, 24.83], [12.84, 0.24, 25.46], [2.17, 4.59, 2.01], [1.38, 2.12, 2.54], [-0.17, 5.54, 3.06], [-0.95, 3.09, 3.57], [-0.15, 0.59, 4.04], [1.4, 4.0, 4.5], [2.18, 1.52, 5.0], [-0.93, 4.93, 5.5], [-0.14, 2.45, 5.97], [3.76, -0.02, 6.47], [2.2, 3.37, 6.95], [1.42, 0.89, 7.45], [-0.15, 4.31, 7.94], [3.75, 1.82, 8.42], [2.21, 5.24, 8.87], [1.45, 2.75, 9.36], [2.22, 0.24, 9.96], [-0.92, 3.71, 10.42], [-0.11, 1.23, 10.66], [1.43, 4.62, 11.27], [2.36, 2.16, 11.75], [-1.13, 5.73, 12.51], [0.15, 3.47, 13.18], [1.29, 5.98, 13.39], [2.43, 2.23, 14.27], [-1.49, 4.68, 14.74], [0.07, 1.27, 15.37], [0.92, 3.77, 15.68], [2.49, 0.37, 16.14], [3.27, 2.82, 16.67], [2.47, 5.29, 17.15], [0.95, 1.92, 17.67], [0.13, 4.37, 18.12], [3.27, 0.95, 18.59], [2.5, 3.44, 19.1], [0.94, 0.01, 19.58], [0.15, 2.5, 20.07], [0.93, 4.97, 20.55], [2.51, 1.56, 21.04], [-1.4, 4.03, 21.54], [0.15, 0.62, 21.99], [0.96, 3.11, 22.47], [0.17, 5.56, 22.98], [3.3, 2.13, 23.5], [2.51, 4.6, 24.03], [6.86, 4.59, 2.01], [6.06, 2.12, 2.54], [4.52, 5.54, 3.06], [3.73, 3.08, 3.57], [4.53, 0.59, 4.05], [6.08, 3.99, 4.5], [6.86, 1.52, 5.0], [3.75, 4.94, 5.49], [4.54, 2.46, 5.98], [8.42, -0.04, 6.45], [6.88, 3.36, 6.94], [6.09, 0.89, 7.45], [4.53, 4.31, 7.92], [8.45, 1.79, 8.39], [6.87, 5.25, 8.86], [6.08, 2.75, 9.38], [6.89, 0.29, 9.91], [3.78, 3.74, 10.37], [4.55, 1.26, 10.91], [6.07, 4.65, 11.3], [6.96, 2.16, 11.78], [3.67, 5.48, 12.26], [4.68, 3.06, 13.03], [5.6, 5.47, 13.83], [7.08, 2.23, 14.24], [3.2, 4.7, 14.7], [4.81, 1.32, 15.14], [5.59, 3.75, 15.67], [7.17, 0.36, 16.08], [7.93, 2.83, 16.69], [7.17, 5.3, 17.18], [5.61, 1.88, 17.62], [4.83, 4.37, 18.12], [7.94, 0.94, 18.58], [7.16, 3.41, 19.1], [5.62, 0.03, 19.58], [4.83, 2.5, 20.06], [5.62, 4.98, 20.55], [7.19, 1.56, 21.04], [3.28, 4.03, 21.54], [4.83, 0.62, 21.99], [5.64, 3.11, 22.47], [4.85, 5.56, 22.98], [7.99, 2.13, 23.5], [7.19, 4.6, 24.03], [11.54, 4.59, 2.01], [10.75, 2.12, 2.54], [9.2, 5.54, 3.06], [8.41, 3.08, 3.57], [9.22, 0.59, 4.04], [10.76, 4.0, 4.5], [11.55, 1.53, 4.99], [8.43, 4.94, 5.48], [9.22, 2.46, 5.96], [13.11, -0.03, 6.45], [11.55, 3.39, 6.94], [10.78, 0.9, 7.43], [9.24, 4.31, 7.88], [13.11, 1.88, 8.35], [11.58, 5.23, 8.95], [10.78, 2.75, 9.38], [11.59, 0.31, 9.84], [8.42, 3.64, 10.16], [9.26, 1.21, 10.91], [10.81, 4.55, 11.38], [11.7, 2.06, 11.8], [8.4, 4.69, 12.29], [9.55, 2.68, 13.15], [10.41, 5.72, 13.6], [11.86, 2.2, 14.26], [7.96, 4.64, 14.79], [9.51, 1.35, 15.27], [10.32, 3.79, 15.6], [11.8, 0.35, 16.18], [12.6, 2.84, 16.7], [11.84, 5.31, 17.15], [10.29, 1.91, 17.67], [9.51, 4.38, 18.11], [12.63, 0.96, 18.61], [11.86, 3.44, 19.1], [10.3, 0.02, 19.57], [9.51, 2.5, 20.07], [10.3, 4.98, 20.55], [11.87, 1.56, 21.05], [7.97, 4.03, 21.54], [9.52, 0.62, 21.98], [10.32, 3.11, 22.47], [9.54, 5.56, 22.98], [12.67, 2.13, 23.5], [11.88, 4.6, 24.03], [0.45, 0.97, 13.0]]}, "notes_on_the_results": {"doubts": ["For W as an interstitial, or on a site beside an interstitial Ru atom, at the boundary: at its highest point along [11-2-2] the two sides have sheared by 0.4 Å, which one defect couldn't do to a wide boundary, so that barrier may depend on the cell's width.", "For W as an interstitial, or on a site beside an interstitial Ru atom, at the boundary: its highest hop along [11-2-2] moves 5 atoms at once, by 7.9 Å in all, in a cell only 9.2 Å wide, so its barrier may depend on that width."]}, "run_times": ["search for forms and paths on the learned potential PET-MAD, 35 runs (95 to 157 atoms): 1 to 2,807 s each on 8 vCPUs (AMD EPYC, AMD EPYC 9755, Intel Xeon).", "search for forms and paths on the learned potential PET-MAD, 5 runs (155 to 157 atoms): 34 to 5,761 s each on 16 vCPUs (AMD EPYC, AMD EPYC 9755, Intel Xeon, Intel Xeon 6975P-C).", "force constants on the learned potential PET-MAD, from which DFT's optimiser starts, 38 runs (155 to 157 atoms): 42 to 356 s each on 8 vCPUs (AMD EPYC, AMD EPYC 9755, Intel Xeon).", "r²SCAN relaxations of forms, paths and saddles in the DFT code, 42 runs (155 to 157 atoms): 20 to 279 s each on one H100.", "r²SCAN single point, with a search for lower electronic states, in the DFT code, 31 runs (155 to 157 atoms): 45 to 75 s each on one H100.", "PBEsol stresses of the perfect crystal, for its lattice, in the DFT code (2 atoms): 13 s on 16 vCPUs (AMD EPYC).", "PBEsol single point, with a search for lower electronic states, in the DFT code, 11 runs (155 to 157 atoms): 26 to 38 s each on one H100.", "RPBE stresses of the perfect crystal, for its lattice, in the DFT code (2 atoms): 13 s on 16 vCPUs (AMD EPYC).", "RPBE single point, with a search for lower electronic states, in the DFT code, 10 runs (155 to 157 atoms): 26 to 41 s each on one H100.", "RPBE single point, with a search for lower electronic states, in the DFT code (156 atoms): 25 s on one H200.", "r²SCAN relaxations of forms, paths and saddles in the DFT code, 18 runs (95 to 96 atoms): 200 to 1,096 s each on 8 vCPUs (AMD EPYC, Intel Xeon).", "r²SCAN single point, with a search for lower electronic states, in the DFT code, 10 runs (95 to 96 atoms): 676 to 2,113 s each on 8 vCPUs (AMD EPYC, AMD EPYC 9755, Intel Xeon).", "PBEsol single point, with a search for lower electronic states, in the DFT code, 5 runs (95 to 96 atoms): 238 to 906 s each on 8 vCPUs (AMD EPYC, Intel Xeon).", "RPBE single point, with a search for lower electronic states, in the DFT code, 5 runs (95 to 96 atoms): 251 to 493 s each on 8 vCPUs (AMD EPYC)."]}